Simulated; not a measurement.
{"formula": "FeZr6N4", "space_group": "Cmcm", "property": "Bader charges", "method": {"name": "r²SCAN, with Bader's analysis of the density", "program": "our DFT code", "known_error": "In our tests on over 100 crystals, our DFT code's and VASP's mean charges of an element differed by 0.01 e in the median, and by about 0.3 e at most, in perchlorates, where our DFT code's match a calculation with all the electrons."}, "notes": ["Sites are numbered by element in the order of the structure's list, and are given only where an element's atoms differ by 0.05 e or more.", "A Bader charge is not an oxidation state: in a salt it's usually smaller, and in an alloy it also counts how the atoms share the space.", "Our own script averages the atoms' charges, and gives any maximum of the density on a bond between two like atoms of a non-metal or metalloid to those atoms.", "Electrons between the atoms, as in an electride, count as an atom's unless the density has a maximum there.", "The remaining notes are on the crystal's structure and ground state.", "r²SCAN can give a metal moments that are too large, or that the real one lacks, and can choose the wrong order."], "structure": {"cell": {"a": 3.275, "b": 10.957, "c": 17.116}, "sites": [["Fe", "4c", 0, 0.163, 0.25], ["Zr", "4a", 0, 0, 0], ["Zr", "4c", 0, 0.8407, 0.25], ["Zr", "8f", 0, 0.2741, 0.0819], ["Zr", "8f", 0, 0.4572, 0.6553], ["N", "8f", 0, 0.094, 0.6197], ["N", "8f", 0, 0.362, 0.5385]], "relaxed_in": "r²SCAN", "starting_structure": "a guess, made by putting other elements into a known structure and scaling its cell"}, "values": {"mean_charges_e": {"Fe": -2.06, "Zr": 1.64, "N": -1.94}, "charges_of_unlike_sites_e": {"Zr1": 1.96, "Zr2": 1.07, "Zr3": 1.89, "Zr4": 1.51}, "mean_basin_volumes_Å3": {"Fe": 22.2, "Zr": 13.4, "N": 12.8}}, "ground_state": {"method": "r²SCAN", "program": "our DFT code", "energy_above_hull_meV_per_atom": 26, "magnetic_order": "antiferromagnetic"}, "run_times": {"this_property": ["Our DFT code, r²SCAN single point with Bader charges (44 atoms, 192 k-points, spin-polarised): 5.1 min on 16 vCPUs (Intel Xeon)."]}}